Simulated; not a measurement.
{"formula": "Li10B14O25Br2", "space_group": "F23", "property": "orbital make-up of the electronic states", "method": {"name": "r²SCAN, with Löwdin's projections of the states", "program": "our DFT code", "known_error": "In our tests on 61 crystals, our DFT code and VASP agreed within 0.05 eV on a centre and 1 point on a share nine times in ten, but another choice of orbitals often changes a share by 10 to 60% of itself, and typically moves a centre by 0.1 eV, or by 0.3 for an early metal's d and 0.7 for a metal's p."}, "notes": ["Our DFT code projects the states on free atoms' orbitals, made orthogonal by Löwdin's method, and our own script averages over energy, so counts and shares are approximate.", "A shell's centre is the mean energy of the middle 80% of its filled states, over all its element's atoms, and its marks are the means around their 10% and 90% points. Its count includes its share of the bonds, so a formally empty shell has one too.", "What a shell has below the lowest energy that is counted, as in the 2s bands of N, O and F, is left out, so its count can be short.", "Energies are from the valence-band top, and states are counted down to −12 eV. A shell may have gaps between its marks, so its centre is a mean and needn't be a level. Weight in a distant band can pull a mark far out, and the centre too.", "The shares of the highest filled and the lowest empty state are means over any states that are degenerate with them. Those within 0.3 eV can differ, since a flatter band nearby can outweigh that state.", "The rest of the states lies in shells that aren't named, such as most elements' outer s, or in no orbital, as between the atoms. At the lowest empty state it is so large that the named shells are a poor description. Most metals' empty p shells aren't projected on, so their neighbours' counts and shares take in part of that weight.", "These states are calculated without spin–orbit coupling, which would split Br 4p.", "The remaining notes are on the crystal's structure and ground state.", "The gap in r²SCAN is typically 20 to 30% too narrow, by our tests."], "values": {"filled_shells": {"B 2p": {"electrons_per_atom": 1.1, "centre_eV": -5.05, "lower_mark_eV": -7.2, "upper_mark_eV": -2.0}, "O 2p": {"electrons_per_atom": 5.0, "centre_eV": -2.85, "lower_mark_eV": -7.0, "upper_mark_eV": -0.4}, "Br 4p": {"electrons_per_atom": 5.7, "centre_eV": -0.83, "lower_mark_eV": -2.1, "upper_mark_eV": -0.1}}, "shares_within_0.3_eV_of_the_valence_band_top_percent": {"O 2p": 75, "Br 4p": 23, "B 2p": 1, "the rest": 2}, "shares_within_0.3_eV_of_the_conduction_band_bottom_percent": {"B 2p": 54, "O 2p": 21, "the rest": 25}, "shares_of_the_highest_filled_state_percent": {"O 2p": 57, "Br 4p": 42, "the rest": 1}, "shares_of_the_lowest_empty_state_percent": {"B 2p": 40, "O 2p": 14, "the rest": 46}}, "structure": {"cell": {"a": 12.153}, "sites": [["Li", "16e", 0.119, 0.119, 0.119], ["Li", "24f", 0.2876, 0, 0], ["B", "16e", 0.3311, 0.3311, 0.3311], ["B", "16e", 0.8504, 0.8504, 0.8504], ["B", "24g", 0.5008, 0.25, 0.25], ["O", "4c", 0.25, 0.25, 0.25], ["O", "48h", 0.0678, 0.1516, 0.7723], ["O", "48h", 0.0703, 0.2313, 0.347], ["Br", "4a", 0, 0, 0], ["Br", "4b", 0.5, 0.5, 0.5]], "relaxed_in": "r²SCAN", "starting_structure": "a guess, made by putting other elements into another crystal's structure, and relaxing or resizing it with learned potentials"}, "ground_state": {"method": "r²SCAN", "program": "our DFT code", "energy_above_hull_meV_per_atom": 0, "magnetic_order": "none"}, "run_times": {"this_property": ["Our DFT code, r²SCAN single point with density of states (51 atoms, 4×4×4 k-mesh, 8×8×8 k-mesh for the density of states): 95 s on 16 vCPUs (Intel Xeon)."]}}